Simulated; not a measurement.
{"interface": "coincidence interface of Si-terminated NiSi2(111) with Ta-terminated WC-type TaN(0001)", "series": ["Clean interfaces of Si-terminated NiSi2(111) with liners and caps", "Clean interfaces of conductors with Ta-terminated WC-type TaN(0001)"], "method": "Plane-wave PAW r²SCAN in our DFT code, at 0 K, with a smooth cutoff centred on 510 eV. The cell is a superlattice of 189 atoms and 88 Å², with no vacuum. The wire, NiSi2, has its own lattice, and its partner is strained to fit. The atoms and the period were relaxed with 3×3 k-points in the plane and 0.25 eV of Gaussian smearing. The works are from single points with 4×4 k-points and 0.2 eV, extrapolated to no smearing, each with a search for lower electronic states, magnetic ones included. The superlattice's k-points are staggered along z on purpose, for which our DFT code can warn of an asymmetric mesh. A parted cell has 13 Å of vacuum and a dipole correction, and was shaken and relaxed, with the atoms at the superlattice's second interface held. No reconstruction of a bare face was searched for. r²SCAN+rVV10, PBEsol and RPBE are single points on those structures, scaled to their own volumes of NiSi2.", "search": "The learned potentials PET-MAD-XS and PET-MAD proposed forms of a slab, in three independent searches. They made 72 relaxations and 160 short anneals, over translations of one crystal and over the number of NiSi2 formula units at the interface. DFT's low forms then had 8 anneals of 20 ps on another learned potential. The orientation and the partner's termination were chosen, and not searched. The interface was kept sharp, so mixing and reaction weren't tried. The wire's termination was chosen too, and it kept its formula, though a real interface may be richer in one of its elements. r²SCAN relaxed 13 of the forms. The lowest (on the finer mesh, where several were close), or a more symmetric one within 0.03 eV of it, was closed into the superlattice, whose second interface is as cut. That was relaxed again when shaken. Nothing there was over 0.05 eV lower.", "known_errors": "On the same structures of nine interfaces with small repeats and no magnetic metal, two of them with compound wires, VASP's r²SCAN (with rVV10 for one), on other k-points, gave works of separation within 0.05 J/m², and within 1.4%, of our DFT code's. In 12 interfaces with elemental wires that were drawn at random, and in five on SiO2, further anneals of twice the length, from another seed, found no form over 0.05 eV lower. No conductor's thickness was tested. A real liner is often amorphous, off its formula, oxidised or mixed with the wire, and a small cell has no widely spaced misfit dislocations.", "lab_check": "This sort missed its lab check, of works of adhesion. Differences between pairs were off by 1.35 J/m², or 143% of their measured size. Ours was the weakest of the one to three interfaces that we calculated for a pair. Those are at 0 K, and their bare faces can be far more reactive than real ones, while most measurements were made hot.", "works": {"about": "The work of adhesion parts the two materials, and leaves a perfect face of NiSi2, for which any atoms come from or go to its bulk. Where the interface had moved the partner's atoms far, its face was also relaxed as cut, and the lower one counts. The work of separation leaves each face with the atoms that it had at the interface, in the nearest minimum, which needn't be their lowest. The last work parts the wire itself, and leaves its 21 nearest atoms in the cell on the partner, in the nearest minimum.", "work_of_adhesion_J_m2": {"r²SCAN": 3.55, "r²SCAN+rVV10": 4.09, "PBEsol": 3.7, "RPBE": 3.01}, "work_of_separation_J_m2": {"r²SCAN": 3.55, "r²SCAN+rVV10": 4.09, "PBEsol": 3.7, "RPBE": 3.01}, "work_of_parting_within_the_wire_J_m2": {"r²SCAN": 2.13, "r²SCAN+rVV10": 2.6, "PBEsol": 2.26, "RPBE": 1.57}, "weaker_cut_by_the_works_of_separation_and_of_parting": {"within the wire": ["r²SCAN", "r²SCAN+rVV10", "PBEsol", "RPBE"]}}, "r²SCAN": {"surface_cells_of_wire_and_partner": [7, 12], "angle_between_their_shortest_lattice_vectors_deg": 10.9, "wire_strain_percent": 0, "partner_principal_strains_percent": [-1.0, -1.0], "wire_thickness_A": 16.1, "partner_thickness_A": 10.9, "wire_atoms_in_a_full_layer": 21, "wire_atoms_added_at_the_interface": 0, "wires_outer_layers": [{"atoms": 21, "spacing_from_the_partners_first_layer_A": 2.84}], "pairs_across_the_interface": {"Ni-N": {"shortest_A": 4.12}, "Ni-Ta": {"shortest_A": 3.01, "within_3.53_A": {"pairs_per_nm2": 13.7, "mean_A": 3.1}}, "Si-N": {"shortest_A": 3.57}, "Si-Ta": {"shortest_A": 2.47, "within_3.37_A": {"pairs_per_nm2": 30.7, "mean_A": 2.84}}}, "a_layer_of_the_wire": "It has 3 planes, over which its values are means. The outermost plane is 2.12 Å from the partner's first layer.", "layers": {"the wire's first layer": {"Ni": {"atoms": 7, "bader_charge_e": -0.88, "range_of_heights_A": 0.51}, "Si": {"atoms": 14, "bader_charge_e": 0.16, "range_of_heights_A": 1.71}}, "the partner's first layer": {"Ta": {"atoms": 12, "bader_charge_e": 1.12, "range_of_heights_A": 0.2}}, "the wire's middle": {"Ni": {"atoms": 7, "bader_charge_e": -0.99}, "Si": {"atoms": 14, "bader_charge_e": 0.5}}, "the partner's middle": {"N": {"atoms": 12, "bader_charge_e": -1.66}, "Ta": {"atoms": 24, "bader_charge_e": 1.67}}}, "work_functions_of_the_bare_faces_eV": {"wire": 4.65, "partner, as strained": 5.15}, "with_more_or_fewer_of_the_wires_atoms": {"about": "These are on the relaxations' mesh, with atoms taken from or given to bulk NiSi2. The search's slabs have only about 8 Å of the wire, with a free face, and could slide and rebuild.", "lowest_slab_found_by_atoms_added_eV": {"-6": 2.02, "-3": 1.74, "0": 0.0, "+3": 0.86, "+6": 1.44, "+9": 2.0, "+12": 1.82, "+15": 1.78}}}, "structure": {"about": "The superlattice's repeat, relaxed in r²SCAN, in Å. The interface is at z = 13.48, with the wire below it, and x is the wire's [-101].", "cell": [[9.52, 3.298, 0.0], [-7.616, 6.596, 0.0], [0.0, 0.0, 26.968]], "atoms": ["Si 3.810 4.396 0.139", "Si -1.902 5.495 1.299", "Si -5.713 5.499 1.439", "Si 0.000 2.193 1.439", "Si 0.007 8.794 1.439", "Si 3.804 2.216 1.629", "Si 1.925 5.492 1.629", "Si 5.702 5.481 1.629", "Ni -3.801 4.447 2.237", "Ni -0.044 4.375 2.237", "Ni -1.860 7.665 2.237", "Ni 1.905 7.735 2.305", "Ni 7.654 4.377 2.305", "Ni 1.871 1.077 2.305", "Ni 3.810 4.396 2.452", "Si -1.927 3.298 3.055", "Si -3.792 6.616 3.055", "Si 0.014 6.572 3.055", "Si 1.877 3.288 3.075", "Si 5.736 3.276 3.075", "Si 3.818 6.624 3.075", "Si -7.614 6.595 3.125", "Si -3.809 4.437 4.592", "Si -0.032 4.374 4.592", "Si -1.865 7.676 4.592", "Si 1.895 1.090 4.635", "Si 1.905 7.708 4.635", "Si 7.631 4.390 4.635", "Si 3.810 4.396 4.705", "Ni 3.817 6.614 5.393", "Ni -1.954 3.294 5.393", "Ni -3.783 6.641 5.393", "Ni 1.886 3.293 5.393", "Ni 0.031 6.552 5.393", "Ni 5.727 3.281 5.393", "Ni -7.614 6.595 5.473", "Si -5.670 5.502 6.170", "Si -0.024 2.228 6.170", "Si -0.012 8.756 6.170", "Si -1.902 5.495 6.195", "Si 3.809 2.224 6.216", "Si 1.929 5.484 6.216", "Si 5.693 5.481 6.216", "Si 1.899 3.318 7.740", "Si 5.700 3.280 7.740", "Si 3.832 6.590 7.740", "Si -1.939 3.319 7.751", "Si -3.768 6.615 7.751", "Si 0.001 6.552 7.751", "Si -7.614 6.595 7.771", "Ni -5.648 5.472 8.456", "Ni -0.008 2.263 8.456", "Ni -0.049 8.752 8.456", "Ni -1.902 5.495 8.492", "Ni 5.676 5.476 8.553", "Ni 3.813 2.240 8.553", "Ni 1.942 5.472 8.553", "Si 1.895 1.087 9.176", "Si 1.902 7.709 9.176", "Si 7.633 4.392 9.176", "Si -3.717 4.401 9.456", "Si -0.046 4.471 9.456", "Si -1.942 7.615 9.456", "Si 3.810 4.396 9.459", "Si 0.020 2.253 10.759", "Si -0.055 8.782 10.759", "Si -5.671 5.452 10.759", "Si 3.803 2.219 10.920", "Si 1.928 5.491 10.920", "Si 5.700 5.479 10.920", "Ni 7.682 4.348 11.396", "Ni 1.832 1.067 11.396", "Ni 1.916 7.774 11.396", "Ni -3.834 4.292 11.832", "Ni 0.106 4.424 11.832", "Ni -1.978 7.770 11.832", "Ni 3.810 4.396 11.904", "Si -7.614 6.595 12.343", "Si -1.695 3.001 12.386", "Si -4.165 6.564 12.386", "Si 0.155 6.921 12.386", "Si 1.932 3.120 12.440", "Si 5.854 3.408 12.440", "Si 3.644 6.660 12.440", "Si -1.902 5.495 12.472", "Ta 1.623 8.198 14.430", "Ta 8.196 4.390 14.430", "Ta 1.612 0.601 14.430", "Ta 5.350 4.967 14.547", "Ta 2.546 5.445 14.547", "Ta 3.534 2.777 14.547", "Ta -1.251 8.739 14.583", "Ta 0.582 3.310 14.583", "Ta -5.037 4.437 14.583", "Ta -0.292 5.975 14.626", "Ta -3.122 6.649 14.626", "Ta -2.291 3.862 14.626", "N -7.614 6.595 15.909", "N 1.911 2.219 15.979", "N 6.645 3.840 15.979", "N 2.874 7.129 15.979", "N 0.036 7.676 16.015", "N -0.983 2.727 16.015", "N -4.759 6.084 16.015", "N 3.810 4.396 16.024", "N 0.968 4.926 16.056", "N 4.773 1.670 16.056", "N 5.690 6.593 16.056", "N -1.902 5.495 16.075", "Ta 1.598 8.246 17.418", "Ta 8.250 4.387 17.418", "Ta 1.582 0.556 17.418", "Ta -1.256 8.796 17.455", "Ta 0.634 3.286 17.455", "Ta -5.083 4.404 17.455", "Ta 5.395 4.942 17.461", "Ta 2.545 5.495 17.461", "Ta 3.491 2.751 17.461", "Ta -0.306 6.043 17.468", "Ta -3.174 6.604 17.468", "Ta -2.226 3.840 17.468", "N -7.614 6.595 18.884", "N -1.902 5.495 18.887", "N 0.017 7.703 18.891", "N -0.950 2.730 18.891", "N -4.773 6.054 18.891", "N 1.909 2.192 18.900", "N 6.670 3.852 18.900", "N 2.852 7.145 18.900", "N 0.967 4.936 18.902", "N 4.764 1.663 18.902", "N 5.700 6.589 18.902", "N 3.810 4.396 18.918", "Ta -0.303 6.043 20.316", "Ta -3.176 6.607 20.316", "Ta -2.227 3.837 20.316", "Ta 6.359 2.210 20.348", "Ta 0.642 3.282 20.348", "Ta 4.430 7.696 20.348", "Ta 1.594 8.245 20.357", "Ta 8.252 4.391 20.357", "Ta 1.585 0.552 20.357", "Ta 5.389 4.947 20.380", "Ta 2.544 5.488 20.380", "Ta 3.498 2.753 20.380", "N -1.902 5.495 21.661", "N 0.023 7.690 21.757", "N -0.964 2.732 21.757", "N -4.764 6.065 21.757", "N 0.955 4.912 21.769", "N 4.791 1.666 21.769", "N 5.684 6.611 21.769", "N 1.925 2.190 21.811", "N 6.663 3.867 21.811", "N 2.842 7.132 21.811", "N -7.614 6.595 21.839", "N 3.810 4.396 21.869", "Ta -0.358 5.991 23.131", "Ta -3.103 6.585 23.131", "Ta -2.245 3.911 23.131", "Ta 6.404 2.234 23.228", "Ta 0.640 3.231 23.228", "Ta 4.386 7.724 23.228", "Ta 1.533 8.225 23.312", "Ta -1.256 1.156 23.312", "Ta -5.983 7.106 23.312", "Ta 5.392 5.034 23.351", "Ta 2.467 5.447 23.351", "Ta 3.572 2.708 23.351", "Si -7.614 6.595 25.382", "Si 2.029 3.430 25.393", "Si 5.538 3.337 25.393", "Si 3.864 6.422 25.393", "Si -1.953 3.098 25.421", "Si -3.953 6.738 25.421", "Si 0.200 6.650 25.421", "Ni -1.902 5.495 25.767", "Ni 0.002 8.833 26.053", "Ni -5.744 5.476 26.053", "Ni 0.037 2.178 26.053", "Ni 5.704 5.428 26.371", "Ni 3.757 2.240 26.371", "Ni 1.970 5.520 26.371", "Si -3.798 4.416 26.811", "Si -0.019 4.393 26.811", "Si -1.889 7.677 26.811", "Si 7.633 4.372 26.934", "Si 1.878 1.098 26.934", "Si 1.920 7.719 26.934"]}, "run_times": ["search for the interface's forms with the learned potentials PET-MAD-XS and PET-MAD, 3 runs (147 atoms): 676 to 962 s each on 16 vCPUs (Intel Xeon).", "r²SCAN relaxation of a bulk crystal, in our DFT code, 2 runs (2 to 12 atoms): 11 to 20 s each on 8 vCPUs (AMD EPYC).", "r²SCAN relaxation, in our DFT code, 10 runs (141 to 162 atoms): 138 to 938 s each on 16 vCPUs (AMD EPYC).", "anneals by molecular dynamics, and relaxations with a learned potential, and not DFT, 2 runs (147 to 150 atoms): 404 to 415 s each on one shared H100.", "r²SCAN relaxation, in our DFT code, 9 runs (147 to 189 atoms): 12 to 33 s each on one H200.", "r²SCAN single point, in our DFT code, 5 runs (147 to 189 atoms): 12 to 148 s each on one H200.", "search for the second interface's translation with the learned potential PET-MAD (189 atoms): 45 s on 8 vCPUs (AMD EPYC).", "r²SCAN single point, in our DFT code (189 atoms): 77 s on one H100.", "r²SCAN+rVV10 relaxation of a bulk crystal, in our DFT code (12 atoms): 24 s on 8 vCPUs (AMD EPYC).", "r²SCAN+rVV10 single point, in our DFT code, 4 runs (189 atoms): 73 to 142 s each on one H200.", "PBEsol relaxation of a bulk crystal, in our DFT code (12 atoms): 16 s on 8 vCPUs (AMD EPYC).", "PBEsol single point, in our DFT code, 4 runs (189 atoms): 36 to 41 s each on one H200.", "RPBE relaxation of a bulk crystal, in our DFT code (12 atoms): 15 s on 8 vCPUs (AMD EPYC).", "RPBE single point, in our DFT code, 4 runs (189 atoms): 35 to 45 s each on one H200."]}